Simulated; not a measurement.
{"formula": "Rb2LiNbTe4", "space_group": "Fddd", "property": "orbital make-up of the electronic states", "method": {"name": "r²SCAN+rVV10, with Löwdin's projections of the states", "program": "our DFT code", "known_error": "In our tests on 61 crystals, our DFT code and VASP agreed within 0.05 eV on a centre and 1 point on a share nine times in ten, but another choice of orbitals often changes a share by 10 to 60% of itself, and typically moves a centre by 0.1 eV, or by 0.3 for an early metal's d and 0.7 for a metal's p."}, "notes": ["Our DFT code projects the states on free atoms' orbitals, made orthogonal by Löwdin's method, and our own script averages over energy, so counts and shares are approximate.", "A shell's centre is the mean energy of the middle 80% of its filled states, over all its element's atoms, and its marks are the means around their 10% and 90% points. Its count includes its share of the bonds, so a formally empty shell has one too.", "Energies are from the valence-band top, and states are counted down to −17 eV. A shell may have gaps between its marks, so its centre is a mean and needn't be a level. Weight in a distant band can pull a mark far out, and the centre too.", "The shares of the highest filled and the lowest empty state are means over any states that are degenerate with them. Those within 0.3 eV can differ, since a flatter band nearby can outweigh that state.", "The rest of the states lies in shells that aren't named, such as most elements' outer s, or in no orbital, as between the atoms. Most metals' empty p shells aren't projected on, so their neighbours' counts and shares take in part of that weight.", "These states are calculated without spin–orbit coupling, which would split Rb 4p and Te 5p.", "The remaining notes are on the crystal's structure and ground state.", "Without spin–orbit coupling, a narrow gap in r²SCAN+rVV10 of a compound of Sb, Te, Hg or Tl can be too wide as well as too narrow."], "values": {"filled_shells": {"Rb 4p": {"electrons_per_atom": 6.0, "centre_eV": -11.34, "lower_mark_eV": -11.4, "upper_mark_eV": -11.1}, "Nb 4d": {"electrons_per_atom": 4.1, "centre_eV": -2.23, "lower_mark_eV": null, "upper_mark_eV": -1.4}, "Te 5s": {"electrons_per_atom": 1.8, "centre_eV": -10.25, "lower_mark_eV": -10.8, "upper_mark_eV": -9.2}, "Te 5p": {"electrons_per_atom": 4.7, "centre_eV": -1.81, "lower_mark_eV": -2.9, "upper_mark_eV": -0.5}}, "shares_within_0.3_eV_of_the_valence_band_top_percent": {"Te 5p": 94, "Nb 4d": 3, "the rest": 3}, "shares_within_0.3_eV_of_the_conduction_band_bottom_percent": {"Nb 4d": 66, "Te 5p": 25, "Te 5s": 1, "the rest": 8}, "shares_of_the_highest_filled_state_percent": {"Te 5p": 93, "Nb 4d": 4, "Te 5s": 1, "the rest": 2}, "shares_of_the_lowest_empty_state_percent": {"Nb 4d": 72, "Te 5p": 17, "the rest": 10}}, "structure": {"origin_choice": 2, "cell": {"a": 6.432, "b": 14.322, "c": 26.334}, "sites": [["Rb", "16g", 0.125, 0.125, 0.3051], ["Li", "8a", 0.125, 0.125, 0.125], ["Nb", "8b", 0.125, 0.125, 0.625], ["Te", "32h", 0.1116, 0.2701, 0.8178]], "relaxed_in": "r²SCAN+rVV10", "starting_structure": "a guess, made by putting other elements into a known structure and scaling its cell"}, "ground_state": {"method": "r²SCAN+rVV10", "program": "our DFT code", "energy_above_hull_meV_per_atom": 38, "magnetic_order": "none"}, "notes_on_the_results": {"notes": ["Part of Nb 4d lies far down, among the s bands, which pull its lower mark down to −5.4 eV, so that isn't given as a value.", "The highest energy at which Rb 4p holds most of the states is −11.26 eV, and the next band begins 0.35 eV above that."]}, "run_times": {"this_property": ["Our DFT code, r²SCAN+rVV10 single point with density of states (16 atoms, 5×5×5 k-mesh, 10×10×10 k-mesh for the density of states): 88 s on 16 vCPUs (AMD EPYC)."]}}